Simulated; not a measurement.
{"material": "Cmc2₁ BaZnF₄(010) on I-42d AgAlSe₂(101)", "family": "junctions of semiconductors and insulators", "design": {"substrate": "AgAlSe2", "film": "BaZnF4", "fit": 1}, "method": "One abrupt interface between two stoichiometric slabs in vacuum, at 0 K, with the film strained to the substrate. Indices are on the axes of each space group's standard setting. Each crystal was relaxed beforehand in r²SCAN+rVV10 in VASP. The learned potential PET-MAD ranked its faces and endings, and with D3 chose the arrangement, and but for magnetic metals and some other magnets set the film's thinning and inner displacements and each slab's far face, which DFT holds as they are. r²SCAN+rVV10 in our DFT code (PAW, 480 eV, dipole correction) relaxed up to 6 Å on each side of the interface, and the same atoms of each slab alone, for up to three pairs of endings. The values are those of the pair with the highest work of separation less the cost of its two cuts, which is the potential's less what the bare slabs gain in DFT. Band edges are those of the unstrained bulk crystals in HSE06, plus any spin–orbit shift from r²SCAN in VASP, lined up by the atoms' potentials in each slab's middle, and followed to the interface along any field there.", "check_against_measurements": {"summary": "The valence offsets were compared with published measurements on 103 pairs, whatever face was measured, and the conduction offsets on 40, many of them derived from measured gaps. They were 0.91 and 0.93 eV off (root mean square). Half of the valence offsets were within 0.38 eV, but 19 missed by over 1 eV, and the worst by 3.9 eV. Sorted afterwards, those with a face that is said to be made neutral by a partly filled plane, or with a warning of a field, did no better than predicting no change, and those with a gap of over 6 eV were about 1.2 eV off. The work and the dipole are unchecked. About a fifth of the library was added after this comparison: most of its magnets, ordered alloys and semimetals, every crystal of over 24 atoms, and those with Pr, Nd or a noble gas.", "properties": {"valence offset": {"bar": "missed, with a mean error in a change of 0.92 eV, against a bar of 0.35 and 1.76 for predicting no change", "least_change_taken_as_resolved": "0.95 eV"}, "conduction offset": {"bar": "missed, with a mean error in a change of 0.70 eV, against a bar of 0.35 and 1.42 for predicting no change", "least_change_taken_as_resolved": "0.95 eV"}}}, "known_limit": "Our DFT code often warns that a k-mesh, which is shifted off Γ, lacks the crystal's symmetry. For 107 bulk crystals with that warning, the HSE06 gaps were within 0.1 eV of VASP's. Its effect on the slabs is untested.", "warnings": ["Nothing tests how far the two crystals would react in time, or whether this interface could be grown. Other faces, endings or oxygen contents can give very different values."], "caution": "Some of these results are doubtful; see the notes after them.", "substrate": {"formula": "AgAlSe2", "space_group": "I-42d", "lattice_lengths_A": [5.976, 5.976, 10.875], "face": "(101)", "cells_in_the_ending": 1, "outer_planes_before_relaxing": "Se, Al at 0.5 Å, Se at 1.1 Å, Al at 1.8 Å", "on_the_relaxed_bare_face": "each element's outermost atom lies at a depth of 0.0 Å for Se, 1.1 Å for Al and 2.9 Å for Ag", "hse06_gap_eV": 2.31, "r2scan_rvv10_gap_without_spin_orbit_coupling_eV": 1.78, "spin_orbit_coupling_included": true, "bare_ionisation_energy_eV": 6.39, "bare_electron_affinity_eV": 4.08}, "film": {"formula": "BaZnF4", "space_group": "Cmc2_1", "lattice_lengths_A": [4.213, 14.326, 5.765], "face": "(010)", "cells_in_the_ending": 1, "outer_planes_before_relaxing": "F, F at 0.4 Å, Ba at 0.8 Å, ZnF at 1.7 Å", "on_the_relaxed_bare_face": "each element's outermost atom lies at a depth of 0.0 Å for F, 0.9 Å for Ba and 1.4 Å for Zn", "note": "The lattice lengths are the unstrained crystal's, and the bare levels the strained film's.", "hse06_gap_eV": 7.17, "r2scan_rvv10_gap_without_spin_orbit_coupling_eV": 5.39, "spin_orbit_coupling_included": true, "bare_ionisation_energy_eV": 8.98, "bare_electron_affinity_eV": 1.81}, "fit": "3 cells of BaZnF₄(010) on 2 of AgAlSe₂(101), with [001] along [010], in 74.2 Å² and 172 atoms; the film is strained by +3.7% and −1.8% in the plane and −0.5% along its normal", "values": {"valence_offset_eV": -4.81, "conduction_offset_eV": 0.04, "work_of_separation_J_per_m2": 0.63, "shortest_distance_across_A": 1.7, "interface_dipole_eV": -2.22, "alignment": "between types I and II, as the two conduction edges are nearly level"}, "standard_errors": {}, "definitions": {"valence_offset_eV": "The film's valence edge less the substrate's.", "conduction_offset_eV": "The film's conduction edge less the substrate's.", "work_of_separation_J_per_m2": "The energy to part the interface into two relaxed slabs, with the film still strained.", "shortest_distance_across_A": "The shortest distance between an atom of the substrate and one of the film.", "interface_dipole_eV": "How far joining raises the film's levels against the substrate's, from where a common vacuum level puts them."}, "search": ["the learned potential PET-MAD, with D3's dispersion, relaxed 32 placings of 2 pairs of endings, and has a work of separation of 0.72 J/m² for this one", "AgAlSe₂ ends, before relaxing and in one cell of its face, in Se, Al at 0.5 Å, Se at 1.1 Å, Al at 1.8 Å", "BaZnF₄ ends, before relaxing and in one cell of its face, in F, F at 0.4 Å, Ba at 0.8 Å, ZnF at 1.7 Å"], "other_endings": ["in the same DFT with AgAlSe₂ ending in Ag, Se at 0.7 Å, Ag at 1.3 Å, Se at 2.2 Å, which ranks 0.39 J/m² behind: valence offset −3.34 eV, conduction offset +1.51 eV, dipole −0.53 eV and work of separation 0.25 J/m², with a bare ionisation energy of 6.16 eV for AgAlSe₂ and F–Ag nearest across (its joined cell's furthest atom, of Ag, moved 1.31 Å; less sure, for a rearranged joined cell)"], "bonding": "shortest distance across 1.70 Å (F–Al, the film's atom first); contacts within 1.17 times their covalent radii and 0.7 Å of both atoms' shortest: F–Al 2.7 per nm² at 1.70–1.78 Å, Ba–Se 5.4 per nm² at 3.17–3.47 Å", "structure": {"cell_A": [[5.976, 0.0, 0.0], [0.0, 12.409, 0.0], [0.0, 0.0, 56.0]], "symbols": "Ag Se Ag Se Al Se Al Se Ag Se Ag Se Al Se Al Se Ag Se Ag Se Al Se Al Se Ag Se Ag Se Al Se Al Se Ag Se Ag Se Al Se Al Se Ag Se Ag Se Al Se Al Se Ag Se Ag Se Al Se Al Se Ag Se Ag Se Al Se Al Se F F Ba Zn F F F F Zn Ba F F F F Ba Zn F F F F Zn Ba F F F F Ba Zn F F F F Zn Ba F F F F Ba Zn F F F F Zn Ba F F F F Ba Zn F F F F Zn Ba F F F F Ba Zn F F F F Zn Ba F F F F Ba Zn F F F F Zn Ba F F F F Ba Zn F F F F Zn Ba F F F F Ba Zn F F F F Zn Ba F F", "substrate_atoms": 64, "positions_from_the_learned_potential_A": [[5.74, 1.44, 7.92], [3.87, 2.92, 7.32], [5.64, 4.2, 8.69], [1.63, 0.43, 9.18], [3.07, 2.38, 9.47], [1.74, 4.25, 10.24], [2.99, 6.19, 10.89], [4.47, 1.78, 11.34], [0.0, 3.77, 12.19], [4.26, 5.69, 12.84], [2.99, 1.39, 13.5], [1.49, 3.41, 14.34], [2.99, 5.21, 14.81], [4.7, 0.92, 15.46], [0.0, 2.83, 16.12], [4.48, 4.64, 16.58], [2.99, 0.45, 17.43], [1.28, 2.36, 18.08], [2.99, 4.27, 18.74], [4.48, 0.08, 19.58], [0.0, 1.89, 20.05], [4.7, 3.8, 20.7], [0.0, 5.71, 21.36], [1.49, 1.31, 21.82], [3.01, 3.3, 22.72], [1.31, 5.24, 23.24], [0.21, 0.87, 24.11], [4.6, 2.87, 24.77], [5.97, 4.8, 25.2], [1.76, 0.43, 26.21], [3.01, 2.48, 26.5], [1.66, 4.37, 26.79], [2.75, 7.64, 7.92], [0.88, 9.12, 7.32], [2.65, 10.4, 8.69], [4.62, 6.63, 9.18], [0.08, 8.58, 9.47], [4.72, 10.45, 10.24], [0.0, 12.39, 10.89], [1.49, 7.98, 11.34], [2.99, 9.98, 12.19], [1.28, 11.89, 12.84], [0.0, 7.6, 13.5], [4.48, 9.61, 14.34], [0.0, 11.42, 14.81], [1.71, 7.12, 15.46], [2.99, 9.04, 16.12], [1.49, 10.84, 16.58], [0.0, 6.65, 17.43], [4.26, 8.56, 18.08], [5.98, 10.47, 18.74], [1.49, 6.29, 19.58], [2.99, 8.09, 20.05], [1.71, 10.0, 20.7], [2.99, 11.91, 21.36], [4.48, 7.52, 21.82], [5.83, 9.62, 22.57], [4.25, 11.55, 23.38], [2.91, 7.21, 23.98], [1.45, 9.31, 24.64], [3.01, 10.97, 25.38], [4.62, 6.62, 25.85], [5.92, 8.54, 26.32], [4.43, 10.25, 27.17], [1.16, 10.36, 48.68], [4.2, 10.36, 48.22], [5.71, 0.02, 47.74], [2.5, 10.36, 47.26], [2.38, 0.02, 46.98], [0.59, 10.36, 46.17], [3.49, 10.36, 45.5], [5.28, 0.02, 44.83], [5.37, 10.36, 44.6], [2.62, 0.02, 43.79], [1.0, 10.37, 43.46], [4.18, 10.35, 43.02], [1.19, 8.29, 41.6], [3.98, 0.03, 41.16], [5.61, 10.36, 40.82], [2.39, 0.02, 40.0], [2.3, 10.36, 39.81], [0.47, 0.01, 39.15], [3.45, 8.29, 38.34], [5.28, 10.36, 37.68], [5.38, 8.28, 37.49], [2.62, 10.36, 36.66], [1.0, 0.03, 36.33], [4.18, 0.01, 35.89], [1.19, 10.36, 34.47], [3.98, 10.37, 34.03], [5.66, 0.02, 33.83], [2.41, 10.38, 32.84], [2.41, 0.01, 32.6], [0.46, 10.52, 32.02], [3.53, 10.42, 31.01], [5.27, 8.38, 30.49], [5.44, 10.38, 30.33], [2.67, 8.24, 29.49], [1.1, 10.38, 29.33], [0.97, 8.18, 27.62], [1.16, 2.09, 48.68], [4.2, 2.09, 48.22], [5.71, 4.16, 47.74], [2.5, 2.09, 47.26], [2.38, 4.16, 46.98], [0.59, 2.09, 46.17], [3.49, 2.09, 45.5], [5.28, 4.16, 44.83], [5.37, 2.09, 44.6], [2.62, 4.16, 43.79], [1.0, 2.1, 43.46], [4.18, 2.08, 43.02], [1.19, 0.02, 41.6], [3.98, 4.17, 41.16], [5.61, 2.09, 40.82], [2.39, 4.15, 40.0], [2.3, 2.09, 39.81], [0.47, 4.15, 39.15], [3.45, 0.01, 38.34], [5.28, 2.08, 37.68], [5.38, 0.01, 37.49], [2.62, 2.09, 36.66], [1.0, 4.17, 36.33], [4.18, 4.15, 35.89], [1.19, 2.08, 34.47], [3.98, 2.1, 34.03], [5.62, 4.16, 33.75], [2.41, 2.06, 32.88], [2.28, 4.08, 32.63], [0.49, 1.93, 32.02], [3.52, 2.0, 31.07], [5.19, 0.04, 30.14], [5.41, 2.08, 30.38], [2.5, 0.04, 29.52], [1.01, 2.1, 29.31], [3.76, 2.26, 28.08], [1.16, 6.23, 48.68], [4.2, 6.23, 48.22], [5.71, 8.29, 47.74], [2.5, 6.23, 47.26], [2.38, 8.29, 46.98], [0.59, 6.22, 46.17], [3.49, 6.23, 45.5], [5.28, 8.29, 44.83], [5.37, 6.23, 44.6], [2.62, 8.29, 43.79], [1.0, 6.24, 43.46], [4.18, 6.21, 43.02], [1.19, 4.15, 41.6], [3.98, 8.3, 41.16], [5.61, 6.23, 40.82], [2.39, 8.29, 40.0], [2.3, 6.22, 39.81], [0.47, 8.28, 39.15], [3.45, 4.15, 38.34], [5.28, 6.22, 37.68], [5.38, 4.15, 37.49], [2.62, 6.23, 36.66], [1.0, 8.31, 36.33], [4.18, 8.28, 35.89], [1.19, 6.22, 34.47], [3.98, 6.24, 34.03], [5.61, 8.3, 33.74], [2.37, 6.27, 32.91], [2.25, 8.38, 32.6], [0.42, 6.22, 32.08], [3.53, 6.28, 31.37], [5.26, 4.06, 30.61], [5.37, 6.23, 30.36], [2.54, 4.23, 29.84], [1.12, 6.26, 29.53], [4.1, 6.11, 28.92]], "relaxed_positions_A": [[5.74, 1.44, 7.92], [3.87, 2.92, 7.32], [5.64, 4.2, 8.69], [1.63, 0.43, 9.18], [3.07, 2.38, 9.47], [1.74, 4.25, 10.24], [2.99, 6.19, 10.89], [4.47, 1.78, 11.34], [0.0, 3.77, 12.19], [4.26, 5.69, 12.84], [2.99, 1.39, 13.5], [1.49, 3.41, 14.34], [2.99, 5.21, 14.81], [4.7, 0.92, 15.46], [0.0, 2.83, 16.12], [4.48, 4.64, 16.58], [2.99, 0.45, 17.43], [1.28, 2.36, 18.08], [2.99, 4.27, 18.74], [4.48, 0.08, 19.58], [0.0, 1.89, 20.05], [4.7, 3.8, 20.7], [0.0, 5.71, 21.36], [1.49, 1.31, 21.82], [2.98, 3.34, 22.68], [1.26, 5.25, 23.3], [0.15, 0.89, 24.06], [4.54, 2.91, 24.77], [5.89, 4.85, 25.24], [1.68, 0.46, 26.19], [2.91, 2.51, 26.45], [1.51, 4.34, 26.89], [2.75, 7.64, 7.92], [0.88, 9.12, 7.32], [2.65, 10.4, 8.69], [4.62, 6.63, 9.18], [0.08, 8.58, 9.47], [4.72, 10.45, 10.24], [0.0, 12.39, 10.89], [1.49, 7.98, 11.34], [2.99, 9.98, 12.19], [1.28, 11.89, 12.84], [0.0, 7.6, 13.5], [4.48, 9.61, 14.34], [0.0, 11.42, 14.81], [1.71, 7.12, 15.46], [2.99, 9.04, 16.12], [1.49, 10.84, 16.58], [0.0, 6.65, 17.43], [4.26, 8.56, 18.08], [5.98, 10.47, 18.74], [1.49, 6.29, 19.58], [2.99, 8.09, 20.05], [1.71, 10.0, 20.7], [2.99, 11.91, 21.36], [4.48, 7.52, 21.82], [5.85, 9.62, 22.57], [4.23, 11.53, 23.39], [2.89, 7.22, 23.92], [1.44, 9.29, 24.71], [2.95, 11.02, 25.37], [4.53, 6.69, 25.9], [5.87, 8.57, 26.36], [4.44, 10.36, 27.19], [1.25, 10.3, 48.66], [4.29, 10.3, 48.2], [5.81, -0.04, 47.73], [2.59, 10.3, 47.24], [2.47, -0.04, 46.96], [0.69, 10.3, 46.16], [3.58, 10.3, 45.48], [5.37, -0.04, 44.81], [5.47, 10.3, 44.59], [2.72, -0.04, 43.78], [1.09, 10.31, 43.44], [4.28, 10.29, 43.0], [1.28, 8.23, 41.58], [4.08, -0.03, 41.15], [5.7, 10.3, 40.8], [2.48, -0.04, 39.98], [2.39, 10.3, 39.8], [0.56, -0.05, 39.13], [3.55, 8.23, 38.32], [5.37, 10.3, 37.66], [5.47, 8.23, 37.47], [2.72, 10.3, 36.65], [1.09, -0.03, 36.31], [4.28, -0.05, 35.87], [1.28, 10.3, 34.45], [4.08, 10.31, 34.02], [5.74, -0.05, 33.77], [2.51, 10.32, 32.79], [2.47, -0.06, 32.68], [0.53, 10.43, 32.02], [3.61, 10.35, 30.99], [5.33, 8.33, 30.51], [5.53, 10.32, 30.3], [2.82, 8.16, 29.29], [1.23, 10.32, 29.38], [0.8, 8.17, 27.74], [1.25, 2.03, 48.66], [4.29, 2.03, 48.2], [5.81, 4.1, 47.73], [2.59, 2.03, 47.24], [2.47, 4.1, 46.96], [0.69, 2.03, 46.16], [3.58, 2.03, 45.48], [5.37, 4.1, 44.81], [5.47, 2.03, 44.59], [2.72, 4.1, 43.78], [1.09, 2.04, 43.44], [4.28, 2.02, 43.0], [1.28, -0.04, 41.58], [4.08, 4.11, 41.15], [5.7, 2.03, 40.8], [2.48, 4.09, 39.98], [2.39, 2.03, 39.8], [0.56, 4.09, 39.13], [3.55, -0.04, 38.32], [5.37, 2.02, 37.66], [5.47, -0.05, 37.47], [2.72, 2.03, 36.65], [1.09, 4.11, 36.31], [4.28, 4.09, 35.87], [1.28, 2.03, 34.45], [4.08, 2.04, 34.02], [5.7, 4.11, 33.68], [2.51, 1.98, 32.85], [2.38, 4.04, 32.62], [0.59, 1.89, 32.06], [3.61, 1.91, 31.08], [5.29, -0.03, 30.19], [5.51, 2.0, 30.41], [2.65, -0.02, 29.36], [1.12, 2.02, 29.39], [3.67, 2.26, 28.03], [1.25, 6.17, 48.66], [4.29, 6.17, 48.2], [5.81, 8.24, 47.73], [2.59, 6.17, 47.24], [2.47, 8.24, 46.96], [0.69, 6.16, 46.16], [3.58, 6.17, 45.48], [5.37, 8.24, 44.81], [5.47, 6.17, 44.59], [2.72, 8.23, 43.78], [1.09, 6.18, 43.44], [4.28, 6.16, 43.0], [1.28, 4.09, 41.58], [4.08, 8.25, 41.15], [5.7, 6.17, 40.8], [2.48, 8.23, 39.98], [2.39, 6.16, 39.8], [0.56, 8.22, 39.13], [3.55, 4.09, 38.32], [5.37, 6.16, 37.66], [5.47, 4.09, 37.47], [2.72, 6.17, 36.65], [1.09, 8.25, 36.31], [4.28, 8.22, 35.87], [1.28, 6.16, 34.45], [4.08, 6.18, 34.02], [5.69, 8.26, 33.66], [2.46, 6.23, 32.88], [2.35, 8.32, 32.67], [0.5, 6.17, 32.1], [3.63, 6.26, 31.35], [5.35, 3.99, 30.7], [5.49, 6.21, 30.36], [2.68, 4.15, 29.83], [1.28, 6.21, 29.63], [4.26, 5.99, 28.93]], "largest_force_eV_per_A": 0.051}, "notes_on_the_results": {"warnings": ["The joined cell has rearranged, moving an atom of F in BaZnF₄ by 3.4 Å, and another search could end elsewhere.", "The crystals have begun to react or mix, and the values include that. These atoms have lost at least half of their shortest bonds to their own crystal, and are bonded to the other: 2 F of BaZnF₄ (from Zn to Al)."]}, "run_times": ["structure search with the learned potential PET-MAD and D3 (172 atoms): 471 s on 16 vCPUs (AMD EPYC).", "r²SCAN+rVV10 potentials and edges of a bulk crystal in our DFT code, 2 runs (8 to 12 atoms): 6 s each on 16 vCPUs (AMD EPYC).", "HSE06 band edges of a bulk crystal in our DFT code, 2 runs (8 to 12 atoms): 9 to 31 s each on 16 vCPUs (AMD EPYC, Intel Xeon).", "r²SCAN+rVV10 relaxation of a slab in our DFT code, 5 runs (64 to 172 atoms): 80 to 3,129 s each on 16 vCPUs (Intel Xeon).", "r²SCAN+rVV10 single point of a slab in our DFT code, 5 runs (64 to 172 atoms): 53 to 445 s each on 16 vCPUs (Intel Xeon)."]}